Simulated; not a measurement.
{"series": "Wet etching by HO₂⁻, keeping its O–O bond, with 3 further water molecules: Si–OH, with OH or OSiH₃ on the centre", "what_changes": "the number of OSiH₃ groups on the centre", "about": "These values are gathered from the members' own records, and the series may have further members that aren't given here. A pair of members is compared in the methods that have both. The methods disagree on it if two put it in opposite orders, each by more than any stated margin, and it's otherwise too close to tell if one is within that margin. Signs are counted likewise. A percentage is null where the mean size is within the margin. Agreement between methods doesn't show that they're right.", "quantities": [{"quantity": "the free-energy barrier at 25 °C, in kJ/mol, as the largest rise from the separate reactants, their complex or an intermediate", "methods_and_checks": ["Each cluster is a free molecule, whose name gives the bond that breaks after a dash, or as atoms 1 and 2 of its SMILES, and one step's rate isn't a film's etch rate. The functionals' values are def2-TZVPD single points by PySCF 2.15.1, in SMD water unless another continuum is named, on B3LYP-D4's structures, which a learned potential proposed, and with B3LYP-D4's vibrations. Any CCSD(T) is Psi4 1.11's DLPNO, with MP2's correction to the basis limit and ωB97M-V's solvation. The separate reactants are the cluster alone, and the etchant with its waters, each at 1 mol/L but for water, which is pure. Every method's barrier is along the path whose top is the lowest found by ωB97M-V, though it may start from a minimum beside that path, and every method's highest free energy is on that same path, which needn't be the lowest by the other methods. These calculations missed their check against measurements. ωB97M-V's barriers are 13 kJ/mol (17%) off on average for molecules in water, and order 49 of 53 clearly different pairs rightly, but its differences are about as far off as the measured ones are large. Against films' etch rates it's 27 kJ/mol (30%) off for Si, Ge and their compounds, and 44 (54%) too low for metals' oxides. It orders only 24 of 35 clear pairs of films rightly, and wrongly makes nitride faster than silica in dilute HF, and Ge slower than Si in H₂O₂."], "members": [{"member": "Si(OH)₃–OH", "note": "Associative.", "ωB97M-V": 63.4, "PBE0-D3(BJ)": 62.8, "r²SCAN-D4": 55.6, "LC-ωPBE-D3(BJ)": 67.4, "CCSD(T)": 65.6, "ωB97M-V in C-PCM": 61.1}, {"member": "Si(OSiH₃)(OH)₂–OH", "note": "Associative.", "ωB97M-V": 71.0, "PBE0-D3(BJ)": 76.2, "r²SCAN-D4": 67.1, "LC-ωPBE-D3(BJ)": 77.0, "CCSD(T)": 76.4, "ωB97M-V in C-PCM": 71.8}, {"member": "Si(OSiH₃)₂(OH)–OH", "note": "Associative.", "ωB97M-V": 66.7, "PBE0-D3(BJ)": 75.5, "r²SCAN-D4": 68.0, "LC-ωPBE-D3(BJ)": 69.6, "ωB97M-V in C-PCM": 69.2}, {"member": "Si(OSiH₃)₃–OH", "note": "Associative.", "ωB97M-V": 69.3, "PBE0-D3(BJ)": 75.8, "r²SCAN-D4": 69.5, "LC-ωPBE-D3(BJ)": 72.4, "ωB97M-V in C-PCM": 70.5}], "agreement": {"margin": 4.0, "all methods": {"on_each_member's_sign": {"agree": 4, "disagree": 0}, "on_each_pair's_order": {"agree": 2, "disagree": 0, "too_close_to_tell": 4}}, "PBE0-D3(BJ) against ωB97M-V": {"on_each_member's_sign": {"agree": 4, "disagree": 0}, "on_each_pair's_order": {"agree": 2, "disagree": 0, "too_close_to_tell": 4}, "mean_difference": 4.97, "mean_absolute_difference_as_percent_of_the_mean_size": 7.8, "mean_absolute_difference_in_changes_between_members_as_percent_of_their_mean_size": 116.1}, "r²SCAN-D4 against ωB97M-V": {"on_each_member's_sign": {"agree": 4, "disagree": 0}, "on_each_pair's_order": {"agree": 2, "disagree": 0, "too_close_to_tell": 4}, "mean_difference": -2.55, "mean_absolute_difference_as_percent_of_the_mean_size": 4.9, "mean_absolute_difference_in_changes_between_members_as_percent_of_their_mean_size": 123.6}, "LC-ωPBE-D3(BJ) against ωB97M-V": {"on_each_member's_sign": {"agree": 4, "disagree": 0}, "on_each_pair's_order": {"agree": 3, "disagree": 0, "too_close_to_tell": 3}, "mean_difference": 4.0, "mean_absolute_difference_as_percent_of_the_mean_size": 5.9, "mean_absolute_difference_in_changes_between_members_as_percent_of_their_mean_size": 40.2}, "ωB97M-V in C-PCM against ωB97M-V": {"on_each_member's_sign": {"agree": 4, "disagree": 0}, "on_each_pair's_order": {"agree": 2, "disagree": 0, "too_close_to_tell": 4}, "mean_difference": 0.55, "mean_absolute_difference_as_percent_of_the_mean_size": 2.5, "mean_absolute_difference_in_changes_between_members_as_percent_of_their_mean_size": 58.3}, "CCSD(T) against ωB97M-V": {"on_each_member's_sign": {"agree": 2, "disagree": 0}, "on_each_pair's_order": {"agree": 1, "disagree": 0}, "mean_difference": 3.8, "mean_absolute_difference_as_percent_of_the_mean_size": 5.7, "mean_absolute_difference_in_changes_between_members_as_percent_of_their_mean_size": 42.1}}}, {"quantity": "the path's highest free energy above the separate reactants at 25 °C, in kJ/mol", "methods_and_checks": ["Each cluster is a free molecule, whose name gives the bond that breaks after a dash, or as atoms 1 and 2 of its SMILES, and one step's rate isn't a film's etch rate. The functionals' values are def2-TZVPD single points by PySCF 2.15.1, in SMD water unless another continuum is named, on B3LYP-D4's structures, which a learned potential proposed, and with B3LYP-D4's vibrations. Any CCSD(T) is Psi4 1.11's DLPNO, with MP2's correction to the basis limit and ωB97M-V's solvation. The separate reactants are the cluster alone, and the etchant with its waters, each at 1 mol/L but for water, which is pure. Every method's barrier is along the path whose top is the lowest found by ωB97M-V, though it may start from a minimum beside that path, and every method's highest free energy is on that same path, which needn't be the lowest by the other methods. These calculations missed their check against measurements. ωB97M-V's barriers are 13 kJ/mol (17%) off on average for molecules in water, and order 49 of 53 clearly different pairs rightly, but its differences are about as far off as the measured ones are large. Against films' etch rates it's 27 kJ/mol (30%) off for Si, Ge and their compounds, and 44 (54%) too low for metals' oxides. It orders only 24 of 35 clear pairs of films rightly, and wrongly makes nitride faster than silica in dilute HF, and Ge slower than Si in H₂O₂."], "members": [{"member": "Si(OH)₃–OH", "ωB97M-V": 63.4, "PBE0-D3(BJ)": 61.2, "r²SCAN-D4": 51.4, "LC-ωPBE-D3(BJ)": 67.4, "CCSD(T)": 65.6, "ωB97M-V in C-PCM": 58.3}, {"member": "Si(OSiH₃)(OH)₂–OH", "ωB97M-V": 68.0, "PBE0-D3(BJ)": 68.1, "r²SCAN-D4": 57.2, "LC-ωPBE-D3(BJ)": 76.2, "CCSD(T)": 75.9, "ωB97M-V in C-PCM": 64.4}, {"member": "Si(OSiH₃)₂(OH)–OH", "ωB97M-V": 62.3, "PBE0-D3(BJ)": 66.2, "r²SCAN-D4": 56.1, "LC-ωPBE-D3(BJ)": 67.6, "ωB97M-V in C-PCM": 59.9}, {"member": "Si(OSiH₃)₃–OH", "ωB97M-V": 64.4, "PBE0-D3(BJ)": 69.4, "r²SCAN-D4": 59.5, "LC-ωPBE-D3(BJ)": 70.8, "ωB97M-V in C-PCM": 63.3}], "agreement": {"margin": 4.0, "all methods": {"on_each_member's_sign": {"agree": 4, "disagree": 0}, "on_each_pair's_order": {"agree": 1, "disagree": 0, "too_close_to_tell": 5}}, "PBE0-D3(BJ) against ωB97M-V": {"on_each_member's_sign": {"agree": 4, "disagree": 0}, "on_each_pair's_order": {"agree": 1, "disagree": 0, "too_close_to_tell": 5}, "mean_difference": 1.7, "mean_absolute_difference_as_percent_of_the_mean_size": 4.3, "mean_absolute_difference_in_changes_between_members_as_percent_of_their_mean_size": null}, "r²SCAN-D4 against ωB97M-V": {"on_each_member's_sign": {"agree": 4, "disagree": 0}, "on_each_pair's_order": {"agree": 1, "disagree": 0, "too_close_to_tell": 5}, "mean_difference": -8.47, "mean_absolute_difference_as_percent_of_the_mean_size": 13.1, "mean_absolute_difference_in_changes_between_members_as_percent_of_their_mean_size": null}, "LC-ωPBE-D3(BJ) against ωB97M-V": {"on_each_member's_sign": {"agree": 4, "disagree": 0}, "on_each_pair's_order": {"agree": 2, "disagree": 0, "too_close_to_tell": 4}, "mean_difference": 5.97, "mean_absolute_difference_as_percent_of_the_mean_size": 9.3, "mean_absolute_difference_in_changes_between_members_as_percent_of_their_mean_size": null}, "ωB97M-V in C-PCM against ωB97M-V": {"on_each_member's_sign": {"agree": 4, "disagree": 0}, "on_each_pair's_order": {"agree": 2, "disagree": 0, "too_close_to_tell": 4}, "mean_difference": -3.05, "mean_absolute_difference_as_percent_of_the_mean_size": 4.7, "mean_absolute_difference_in_changes_between_members_as_percent_of_their_mean_size": null}, "CCSD(T) against ωB97M-V": {"on_each_member's_sign": {"agree": 2, "disagree": 0}, "on_each_pair's_order": {"agree": 1, "disagree": 0}, "mean_difference": 5.05, "mean_absolute_difference_as_percent_of_the_mean_size": 7.7, "mean_absolute_difference_in_changes_between_members_as_percent_of_their_mean_size": 123.9}}}]}